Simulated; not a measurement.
{"formula": "RaSrCl4", "space_group": "P4/mmm", "property": "orbital make-up of the electronic states", "method": {"name": "r²SCAN+rVV10, with Löwdin's projections of the states", "program": "our DFT code", "known_error": "In our tests on 61 crystals, our DFT code and VASP agreed within 0.05 eV on a centre and 1 point on a share nine times in ten, but another choice of orbitals often changes a share by 10 to 60% of itself, and typically moves a centre by 0.1 eV, or by 0.3 for an early metal's d and 0.7 for a metal's p."}, "notes": ["Our DFT code projects the states on free atoms' orbitals, made orthogonal by Löwdin's method, and our own script averages over energy, so counts and shares are approximate.", "A shell's centre is the mean energy of the middle 80% of its filled states, over all its element's atoms, and its marks are the means around their 10% and 90% points. Its count includes its share of the bonds, so a formally empty shell has one too.", "Energies are from the valence-band top, and states are counted down to −17 eV. A shell may have gaps between its marks, so its centre is a mean and needn't be a level. Weight in a distant band can pull a mark far out, and the centre too.", "The shares of the highest filled and the lowest empty state are means over any states that are degenerate with them. Those within 0.3 eV can differ, since a flatter band nearby can outweigh that state.", "The empty d shells of Ra and Sr are projected on for the shares, and not for the counts.", "The d shells of Ra and Sr are wide enough to take in part of the neighbours' states, so their weight in the filled states can be too high.", "The values leave out spin–orbit coupling.", "The remaining notes are on the crystal's structure and ground state.", "Nearly all the compounds of Ra from which the hull is built are copies of like elements' compounds, so a missing competing phase is likelier than usual.", "The gap of a halide in r²SCAN+rVV10 is typically 25 to 35% too narrow, by our tests."], "caution": "Some of these results are doubtful; see the notes after them.", "structure": {"cell": {"a": 5.08, "c": 7.294}, "sites": [["Ra", "1a", 0, 0, 0], ["Sr", "1d", 0.5, 0.5, 0.5], ["Cl", "4i", 0, 0.5, 0.2665]], "relaxed_in": "r²SCAN+rVV10", "starting_structure": "a guess, made by putting other elements into another crystal's structure, with its cell estimated from like compounds, by learned potentials and a fit to DFT's volumes"}, "values": {"filled_shells": {"Cl 3p": {"electrons_per_atom": 5.8, "centre_eV": -1.04, "lower_mark_eV": -1.9, "upper_mark_eV": -0.2}}, "shares_within_0.3_eV_of_the_valence_band_top_percent": {"Cl 3p": 97, "Ra 6d": 1, "Sr 4d": 1, "the rest": 2}, "shares_within_0.3_eV_of_the_conduction_band_bottom_percent": {"Ra 6d": 36, "Sr 4d": 12, "Cl 3p": 6, "the rest": 46}, "shares_of_the_highest_filled_state_percent": {"Cl 3p": 99, "the rest": 1}, "shares_of_the_lowest_empty_state_percent": {"Ra 6d": 18, "Sr 4d": 6, "Cl 3p": 3, "the rest": 73}}, "ground_state": {"method": "r²SCAN+rVV10", "program": "our DFT code", "energy_above_hull_meV_per_atom": 31, "magnetic_order": "none"}, "notes_on_the_results": {"notes": ["The rest of the states lies in shells that aren't named, such as most elements' outer s, or in no orbital, as between the atoms. At the conduction-band bottom it is so large that the named shells are a poor description. Most metals' empty p shells aren't projected on, so their neighbours' counts and shares take in part of that weight."]}, "run_times": {"this_property": ["Our DFT code, r²SCAN+rVV10 single point with density of states, 2 runs (6 atoms, 100 k-points, 968-point k-mesh for the density of states): 8 to 11 s each on 16 vCPUs (Intel Xeon).", "Of these, the runs added for the analysis of the shells (methods run: r²SCAN+rVV10) used 2.1 vCPU-minutes.", "Of these, the runs added for the analysis of the band edges (methods run: r²SCAN+rVV10) used 2.9 vCPU-minutes.", "A calculation may also rest on runs that weren't added for it."]}}